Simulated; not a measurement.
{"series": "The size of Ti on a site of Zn in crystals with a gap, at the charge +2", "what_changes": "the host", "about": "These values are gathered from the members' own records, and the series may have further members that aren't given here. A pair of members is compared in the methods that have both. The methods disagree on it if two put it in opposite orders, each by more than any stated margin, and it's otherwise too close to tell if one is within that margin. Signs are counted likewise. A percentage is null where the mean size is within the margin. Agreement between methods doesn't show that they're right.", "quantities": [{"quantity": "the relaxation volume with the Fermi level tied to the conduction band's edge, in Å³", "methods_and_checks": ["Plane-wave PAW DFT, from supercells' stresses, with each method on its own lattice. Against measurements, and as a share of their mean size, HSE06 missed the volumes of 12 dopants in Si, Ge, GaAs and diamond by 20% on average, the pressure shifts of 16 levels in Si, Ge, GaAs and InP by 19%, and the traceless dipoles of 6 defects in Si and diamond by 26%, with every clear sign right. Most of those levels' shifts are largely the band's own. No other host was checked, and so no oxide or nitride."], "members": [{"member": "wurtzite ZnO", "HSE06": 12.8, "DD-r²SCAN": 12.4, "r²SCAN": 11.6}, {"member": "zinc-blende ZnS", "HSE06": 33.5, "DD-r²SCAN": 33.0, "r²SCAN": 32.2}, {"member": "zinc-blende ZnSe", "HSE06": 37.5, "DD-r²SCAN": 36.8, "r²SCAN": 35.5}], "agreement": {"margin": 0.7, "all methods": {"on_each_member's_sign": {"agree": 3, "disagree": 0}, "on_each_pair's_order": {"agree": 3, "disagree": 0}}, "DD-r²SCAN against HSE06": {"on_each_member's_sign": {"agree": 3, "disagree": 0}, "on_each_pair's_order": {"agree": 3, "disagree": 0}, "mean_difference": -0.533, "mean_absolute_difference_as_percent_of_the_mean_size": 1.9, "mean_absolute_difference_in_changes_between_members_as_percent_of_their_mean_size": 1.2}, "r²SCAN against HSE06": {"on_each_member's_sign": {"agree": 3, "disagree": 0}, "on_each_pair's_order": {"agree": 3, "disagree": 0}, "mean_difference": -1.5, "mean_absolute_difference_as_percent_of_the_mean_size": 5.4, "mean_absolute_difference_in_changes_between_members_as_percent_of_their_mean_size": 3.2}}}]}